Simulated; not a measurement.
{"material": "Pnma MoO₃(100) on F-43m GaN(110)", "family": "junctions of semiconductors and insulators", "design": {"substrate": "GaN F-43m", "film": "MoO3", "fit": 1}, "method": "One abrupt interface between two stoichiometric slabs in vacuum, at 0 K, with the film strained to the substrate. Indices are on the axes of each space group's standard setting. Each crystal was relaxed beforehand in r²SCAN+rVV10 in VASP. The learned potential PET-MAD ranked its faces and endings, and with D3 chose the arrangement, and but for magnetic metals and some other magnets set the film's thinning and inner displacements and each slab's far face, which DFT holds as they are. r²SCAN+rVV10 in our DFT code (PAW, 480 eV, dipole correction) relaxed up to 6 Å on each side of the interface, and the same atoms of each slab alone, for up to three pairs of endings. The values are those of the pair with the highest work of separation less the cost of its two cuts, which is the potential's less what the bare slabs gain in DFT. Band edges are those of the unstrained bulk crystals in HSE06, plus any spin–orbit shift from r²SCAN in VASP, lined up by the atoms' potentials in each slab's middle, and followed to the interface along any field there.", "check_against_measurements": {"summary": "The valence offsets were compared with published measurements on 103 pairs, whatever face was measured, and the conduction offsets on 40, many of them derived from measured gaps. They were 0.91 and 0.93 eV off (root mean square). Half of the valence offsets were within 0.38 eV, but 19 missed by over 1 eV, and the worst by 3.9 eV. Sorted afterwards, those with a face that is said to be made neutral by a partly filled plane, or with a warning of a field, did no better than predicting no change, and those with a gap of over 6 eV were about 1.2 eV off. The work and the dipole are unchecked. About a fifth of the library was added after this comparison: most of its magnets, ordered alloys and semimetals, every crystal of over 24 atoms, and those with Pr, Nd or a noble gas.", "properties": {"valence offset": {"bar": "missed, with a mean error in a change of 0.92 eV, against a bar of 0.35 and 1.76 for predicting no change", "least_change_taken_as_resolved": "0.95 eV"}, "conduction offset": {"bar": "missed, with a mean error in a change of 0.70 eV, against a bar of 0.35 and 1.42 for predicting no change", "least_change_taken_as_resolved": "0.95 eV"}}}, "known_limit": "Our DFT code often warns that a k-mesh, which is shifted off Γ, lacks the crystal's symmetry. For 107 bulk crystals with that warning, the HSE06 gaps were within 0.1 eV of VASP's. Its effect on the slabs is untested.", "warnings": ["Nothing tests how far the two crystals would react in time, or whether this interface could be grown. Other faces, endings or oxygen contents can give very different values."], "substrate": {"formula": "GaN", "space_group": "F-43m", "lattice_lengths_A": [4.497, 4.497, 4.497], "face": "(110)", "cells_in_the_ending": 1, "outer_planes_before_relaxing": "GaN, GaN at 1.6 Å", "on_the_relaxed_bare_face": "each element's outermost atom lies at a depth of 0.0 Å for N and 0.2 Å for Ga", "hse06_gap_eV": 3.0, "r2scan_rvv10_gap_without_spin_orbit_coupling_eV": 2.14, "spin_orbit_coupling_included": true, "bare_ionisation_energy_eV": 6.66, "bare_electron_affinity_eV": 3.66}, "film": {"formula": "MoO3", "space_group": "Pnma", "lattice_lengths_A": [13.616, 3.687, 3.901], "face": "(100)", "cells_in_the_ending": 1, "outer_planes_before_relaxing": "O, MoO at 1.8 Å, O at 2.2 Å", "on_the_relaxed_bare_face": "each element's outermost atom lies at a depth of 0.0 Å for O and 1.7 Å for Mo", "note": "The lattice lengths are the unstrained crystal's, and the bare levels the strained film's.", "hse06_gap_eV": 3.2, "r2scan_rvv10_gap_without_spin_orbit_coupling_eV": 2.25, "spin_orbit_coupling_included": true, "bare_ionisation_energy_eV": 9.54, "bare_electron_affinity_eV": 6.34}, "fit": "5 cells of MoO₃(100) on 5 of GaN(110), with [011] along [1-1-2], in 71.5 Å² and 240 atoms; the film is strained by +2.6% and −3.2% in the plane and +0.9% along its normal", "values": {"valence_offset_eV": -2.32, "conduction_offset_eV": -2.12, "work_of_separation_J_per_m2": 0.33, "shortest_distance_across_A": 2.07, "interface_dipole_eV": 0.56, "alignment": "staggered (type II), with the lower conduction edge in MoO₃ and the higher valence edge in GaN"}, "standard_errors": {}, "definitions": {"valence_offset_eV": "The film's valence edge less the substrate's.", "conduction_offset_eV": "The film's conduction edge less the substrate's.", "work_of_separation_J_per_m2": "The energy to part the interface into two relaxed slabs, with the film still strained.", "shortest_distance_across_A": "The shortest distance between an atom of the substrate and one of the film.", "interface_dipole_eV": "How far joining raises the film's levels against the substrate's, from where a common vacuum level puts them."}, "search": ["the learned potential PET-MAD, with D3's dispersion, relaxed 32 placings, and has a work of separation of 0.46 J/m² for this one", "GaN ends, before relaxing and in one cell of its face, in GaN, GaN at 1.6 Å", "MoO₃ ends, before relaxing and in one cell of its face, in O, MoO at 1.8 Å, O at 2.2 Å"], "other_endings": [], "bonding": "shortest distance across 2.07 Å (O–Ga, the film's atom first); contacts within 1.17 times their covalent radii and 0.7 Å of both atoms' shortest: O–Ga 2.8 per nm² at 2.07–2.13 Å", "structure": {"cell_A": [[3.18, 4.497, 0.0], [-9.539, 8.993, 0.0], [0.0, 0.0, 53.76]], "symbols": "Ga N Ga N Ga N Ga N Ga N Ga N Ga N Ga N Ga N Ga N Ga N Ga N Ga N Ga N Ga N Ga N Ga N Ga N Ga N Ga N Ga N Ga N Ga N Ga N Ga N Ga N Ga N Ga N Ga N Ga N Ga N Ga N Ga N Ga N Ga N Ga N Ga N Ga N Ga N Ga N Ga N Ga N Ga N Ga N Ga N Ga N Ga N Ga N Ga N Ga N Ga N Ga N Ga N Ga N Ga N Ga N Ga N Ga N Ga N Ga N O Mo O O O O Mo O O Mo O O O O Mo O O Mo O O O O Mo O O Mo O O O O Mo O O Mo O O O O Mo O O Mo O O O O Mo O O Mo O O O O Mo O O Mo O O O O Mo O O Mo O O O O Mo O O Mo O O O O Mo O O Mo O O O O Mo O O Mo O O O O Mo O O Mo O O O O Mo O O Mo O O O O Mo O O Mo O O O O Mo O", "substrate_atoms": 120, "positions_from_the_learned_potential_A": [[-4.77, 11.46, 7.36], [-6.36, 7.86, 7.13], [-6.36, 9.01, 8.69], [-4.77, 10.11, 8.73], [-4.77, 11.25, 10.34], [-6.36, 12.38, 10.32], [-6.36, 8.99, 11.91], [-4.77, 10.12, 11.91], [-4.77, 11.24, 13.5], [-6.36, 12.37, 13.5], [-3.18, 8.99, 15.09], [-4.77, 10.12, 15.09], [-4.77, 11.24, 16.68], [-6.36, 7.87, 16.68], [-6.36, 8.99, 18.27], [-4.77, 10.12, 18.27], [-4.77, 11.23, 19.87], [-6.36, 12.35, 19.84], [-6.36, 8.97, 21.47], [-4.78, 10.1, 21.44], [-4.77, 11.2, 23.1], [-6.37, 12.29, 22.99], [-6.38, 9.09, 24.57], [-4.81, 10.07, 24.61], [-1.59, 6.96, 7.36], [-3.18, 3.36, 7.13], [-3.18, 4.51, 8.69], [-1.59, 5.61, 8.73], [-1.59, 6.75, 10.34], [-3.18, 7.88, 10.32], [-3.18, 4.5, 11.91], [-1.59, 5.62, 11.91], [-1.59, 6.74, 13.5], [-3.18, 7.87, 13.5], [-0.0, 4.5, 15.09], [-1.59, 5.62, 15.09], [-1.59, 6.74, 16.68], [-3.18, 3.37, 16.68], [-3.18, 4.5, 18.27], [-1.59, 5.62, 18.27], [-1.59, 6.76, 19.86], [-3.18, 7.88, 19.86], [-3.17, 4.52, 21.44], [-1.58, 5.64, 21.43], [-1.58, 6.8, 23.06], [-3.17, 7.89, 23.08], [-3.17, 4.74, 24.47], [-1.54, 5.6, 24.51], [-4.77, 6.96, 7.36], [-3.18, 7.86, 7.13], [-3.18, 9.01, 8.69], [-4.77, 5.61, 8.73], [-4.77, 6.75, 10.34], [-6.36, 7.88, 10.32], [-3.18, 8.99, 11.91], [-4.77, 5.62, 11.91], [-4.77, 6.74, 13.5], [-6.36, 7.87, 13.5], [-3.18, 4.5, 15.09], [-4.77, 5.62, 15.09], [-4.77, 6.74, 16.68], [-3.18, 7.87, 16.68], [-3.18, 8.99, 18.27], [-4.77, 5.62, 18.27], [-4.77, 6.75, 19.87], [-6.36, 7.87, 19.85], [-3.17, 9.01, 21.48], [-4.76, 5.64, 21.44], [-4.77, 6.77, 23.09], [-6.38, 7.84, 23.05], [-3.18, 9.18, 24.61], [-4.76, 5.62, 24.58], [1.59, 2.47, 7.36], [-6.36, 12.35, 7.13], [0.0, 0.02, 8.69], [-7.95, 10.11, 8.73], [1.59, 2.26, 10.34], [0.0, 3.38, 10.32], [0.0, 0.0, 11.91], [-7.95, 10.12, 11.91], [1.59, 2.25, 13.5], [0.0, 3.37, 13.5], [-6.36, 8.99, 15.09], [-7.95, 10.12, 15.09], [1.59, 2.25, 16.68], [-6.36, 12.37, 16.68], [0.0, 0.0, 18.27], [-7.95, 10.12, 18.27], [-7.95, 11.23, 19.86], [-0.0, 3.37, 19.84], [-6.37, 13.47, 21.42], [-7.96, 10.1, 21.42], [-7.96, 11.2, 23.06], [0.0, 3.32, 22.99], [-0.0, 0.12, 24.38], [-7.98, 10.03, 24.54], [-1.59, 2.47, 7.36], [0.0, 3.36, 7.13], [0.0, 4.51, 8.69], [1.59, 5.61, 8.73], [-1.59, 2.26, 10.34], [-3.18, 3.38, 10.32], [0.0, 4.5, 11.91], [1.59, 5.62, 11.91], [-1.59, 2.25, 13.5], [-3.18, 3.37, 13.5], [3.18, 4.5, 15.09], [1.59, 5.62, 15.09], [-1.59, 2.25, 16.68], [-0.0, 3.37, 16.68], [0.0, 4.5, 18.27], [1.59, 5.62, 18.27], [-1.59, 2.25, 19.86], [-3.18, 3.38, 19.85], [-0.0, 4.5, 21.41], [1.59, 5.61, 21.41], [-1.6, 2.26, 23.04], [-3.16, 3.39, 23.04], [0.01, 4.67, 24.35], [1.6, 5.52, 24.49], [-7.54, 9.94, 46.63], [-7.71, 9.9, 44.97], [0.14, 0.51, 44.76], [-7.09, 8.16, 44.41], [1.48, 4.56, 42.59], [-5.76, 12.21, 42.26], [-7.44, 11.82, 42.04], [1.94, 2.79, 40.38], [0.34, 0.54, 39.75], [-9.03, 9.57, 38.08], [1.55, 4.6, 37.87], [-5.85, 12.22, 37.53], [0.22, 0.52, 35.72], [-7.17, 8.13, 35.39], [-6.14, 12.16, 35.17], [-5.97, 12.22, 33.51], [-7.56, 9.97, 32.88], [-7.7, 9.94, 31.21], [0.16, 0.55, 30.95], [-7.11, 8.2, 30.59], [1.51, 4.63, 28.73], [-5.74, 12.24, 28.29], [-7.45, 11.9, 28.14], [1.88, 3.08, 26.47], [-3.72, 10.84, 46.63], [-3.9, 10.8, 44.97], [-5.58, 10.41, 44.76], [-3.27, 9.06, 44.41], [-7.43, 9.96, 42.59], [-5.12, 8.62, 42.26], [-6.8, 8.22, 42.04], [-6.97, 8.18, 40.38], [-5.38, 10.43, 39.75], [-5.21, 10.47, 38.08], [-7.35, 10.0, 37.87], [-5.21, 8.62, 37.53], [-5.5, 10.41, 35.72], [-3.36, 9.03, 35.39], [-5.5, 8.57, 35.17], [-5.33, 8.62, 33.51], [-3.74, 10.87, 32.88], [-3.9, 10.86, 31.22], [-5.59, 10.45, 30.95], [-3.32, 9.11, 30.6], [-7.41, 9.98, 28.55], [-5.15, 8.61, 28.46], [-6.8, 8.25, 28.13], [-6.78, 8.19, 26.4], [-2.45, 3.64, 46.63], [-2.62, 3.61, 44.97], [-1.13, 7.71, 44.76], [1.18, 6.36, 44.41], [-2.98, 7.26, 42.59], [-0.67, 5.92, 42.26], [-2.35, 5.52, 42.04], [-2.52, 5.49, 40.38], [-0.93, 7.73, 39.75], [-0.76, 7.78, 38.08], [-2.9, 7.3, 37.87], [-0.76, 5.92, 37.53], [-1.05, 7.72, 35.72], [1.09, 6.33, 35.39], [-1.05, 5.87, 35.17], [-0.88, 5.92, 33.51], [-2.47, 3.67, 32.88], [-2.66, 3.61, 31.23], [-1.17, 7.73, 31.01], [1.15, 6.35, 30.65], [-3.04, 7.26, 28.92], [-0.67, 5.97, 28.49], [-2.35, 5.53, 28.46], [-2.7, 5.26, 26.83], [-3.09, 7.24, 46.63], [-3.26, 7.2, 44.97], [-4.95, 6.81, 44.76], [-2.64, 5.46, 44.41], [-3.61, 10.86, 42.59], [-4.49, 5.02, 42.26], [-2.99, 9.12, 42.04], [-3.15, 9.08, 40.38], [-4.74, 6.83, 39.75], [-4.58, 6.88, 38.08], [-6.72, 6.4, 37.87], [-4.58, 5.02, 37.53], [-4.87, 6.82, 35.72], [-2.72, 5.43, 35.39], [-4.86, 4.97, 35.17], [-4.7, 5.02, 33.51], [-3.11, 7.27, 32.88], [-3.29, 7.25, 31.22], [-4.98, 6.84, 30.98], [-2.67, 5.49, 30.68], [-3.63, 10.87, 28.65], [-4.54, 4.98, 28.59], [-3.01, 9.1, 28.33], [-3.1, 8.78, 26.63], [1.37, 4.54, 46.63], [1.19, 4.51, 44.97], [-0.5, 4.11, 44.76], [1.81, 2.76, 44.41], [-2.34, 3.66, 42.59], [-0.03, 2.32, 42.26], [-1.71, 1.92, 42.04], [-1.88, 1.89, 40.38], [-0.29, 4.14, 39.75], [-0.13, 4.18, 38.08], [-2.27, 3.7, 37.87], [-0.12, 2.33, 37.53], [-0.42, 4.12, 35.72], [1.73, 2.74, 35.39], [-0.41, 2.27, 35.17], [-0.25, 2.32, 33.51], [1.34, 4.57, 32.88], [1.18, 4.5, 31.22], [-0.5, 4.11, 31.01], [1.82, 2.78, 30.58], [-2.31, 3.7, 29.03], [0.01, 2.38, 28.41], [-1.7, 2.02, 28.33], [-2.06, 2.32, 26.72]], "relaxed_positions_A": [[-4.77, 11.46, 7.36], [-6.36, 7.86, 7.13], [-6.36, 9.01, 8.69], [-4.77, 10.11, 8.73], [-4.77, 11.25, 10.34], [-6.36, 12.38, 10.32], [-6.36, 8.99, 11.91], [-4.77, 10.12, 11.91], [-4.77, 11.24, 13.5], [-6.36, 12.37, 13.5], [-3.18, 8.99, 15.09], [-4.77, 10.12, 15.09], [-4.77, 11.24, 16.68], [-6.36, 7.87, 16.68], [-6.36, 8.99, 18.27], [-4.77, 10.12, 18.27], [-4.77, 11.23, 19.87], [-6.36, 12.35, 19.84], [-6.37, 8.98, 21.45], [-4.77, 10.1, 21.44], [-4.78, 11.2, 23.08], [-6.37, 12.3, 23.01], [-6.38, 9.09, 24.55], [-4.81, 10.07, 24.61], [-1.59, 6.96, 7.36], [-3.18, 3.36, 7.13], [-3.18, 4.51, 8.69], [-1.59, 5.61, 8.73], [-1.59, 6.75, 10.34], [-3.18, 7.88, 10.32], [-3.18, 4.5, 11.91], [-1.59, 5.62, 11.91], [-1.59, 6.74, 13.5], [-3.18, 7.87, 13.5], [0.0, 4.5, 15.09], [-1.59, 5.62, 15.09], [-1.59, 6.74, 16.68], [-3.18, 3.37, 16.68], [-3.18, 4.5, 18.27], [-1.59, 5.62, 18.27], [-1.59, 6.76, 19.85], [-3.18, 7.88, 19.86], [-3.17, 4.52, 21.44], [-1.58, 5.65, 21.43], [-1.57, 6.81, 23.05], [-3.17, 7.89, 23.07], [-3.16, 4.75, 24.48], [-1.54, 5.63, 24.54], [-4.77, 6.96, 7.36], [-3.18, 7.86, 7.13], [-3.18, 9.01, 8.69], [-4.77, 5.61, 8.73], [-4.77, 6.75, 10.34], [-6.36, 7.88, 10.32], [-3.18, 8.99, 11.91], [-4.77, 5.62, 11.91], [-4.77, 6.74, 13.5], [-6.36, 7.87, 13.5], [-3.18, 4.5, 15.09], [-4.77, 5.62, 15.09], [-4.77, 6.74, 16.68], [-3.18, 7.87, 16.68], [-3.18, 8.99, 18.27], [-4.77, 5.62, 18.27], [-4.77, 6.75, 19.86], [-6.36, 7.86, 19.85], [-3.17, 9.0, 21.46], [-4.76, 5.64, 21.44], [-4.76, 6.77, 23.07], [-6.38, 7.84, 23.05], [-3.18, 9.19, 24.57], [-4.76, 5.63, 24.59], [1.59, 2.47, 7.36], [-6.36, 12.35, 7.13], [0.0, 0.02, 8.69], [-7.95, 10.11, 8.73], [1.59, 2.26, 10.34], [0.0, 3.38, 10.32], [0.0, 0.0, 11.91], [-7.95, 10.12, 11.91], [1.59, 2.25, 13.5], [0.0, 3.37, 13.5], [-6.36, 8.99, 15.09], [-7.95, 10.12, 15.09], [1.59, 2.25, 16.68], [-6.36, 12.37, 16.68], [0.0, 0.0, 18.27], [-7.95, 10.12, 18.27], [-7.95, 11.23, 19.86], [-0.0, 3.37, 19.84], [-6.37, 13.47, 21.42], [-7.96, 10.09, 21.43], [-7.96, 11.2, 23.06], [0.0, 3.33, 23.0], [-0.0, 0.12, 24.4], [-7.98, 10.04, 24.58], [-1.59, 2.47, 7.36], [0.0, 3.36, 7.13], [0.0, 4.51, 8.69], [1.59, 5.61, 8.73], [-1.59, 2.26, 10.34], [-3.18, 3.38, 10.32], [0.0, 4.5, 11.91], [1.59, 5.62, 11.91], [-1.59, 2.25, 13.5], [-3.18, 3.37, 13.5], [3.18, 4.5, 15.09], [1.59, 5.62, 15.09], [-1.59, 2.25, 16.68], [0.0, 3.37, 16.68], [0.0, 4.5, 18.27], [1.59, 5.62, 18.27], [-1.59, 2.25, 19.85], [-3.17, 3.38, 19.86], [-0.0, 4.5, 21.41], [1.59, 5.62, 21.43], [-1.6, 2.26, 23.05], [-3.16, 3.4, 23.05], [0.0, 4.67, 24.36], [1.6, 5.53, 24.52], [-7.56, 9.88, 46.56], [-7.73, 9.85, 44.9], [0.12, 0.46, 44.69], [-7.11, 8.11, 44.34], [1.45, 4.51, 42.52], [-5.78, 12.16, 42.19], [-7.46, 11.76, 41.97], [1.92, 2.73, 40.31], [0.32, 0.48, 39.68], [-9.05, 9.52, 38.01], [1.53, 4.55, 37.8], [-5.87, 12.16, 37.47], [0.2, 0.47, 35.65], [-7.19, 8.08, 35.32], [-6.16, 12.11, 35.11], [-5.99, 12.16, 33.44], [-7.58, 9.91, 32.81], [-7.72, 9.88, 31.14], [0.13, 0.5, 30.91], [-7.14, 8.14, 30.54], [1.5, 4.58, 28.75], [-5.74, 12.22, 28.29], [-7.47, 11.85, 28.11], [1.91, 3.05, 26.45], [-3.74, 10.78, 46.56], [-3.92, 10.75, 44.9], [-5.6, 10.35, 44.69], [-3.29, 9.01, 44.34], [-7.45, 9.91, 42.52], [-5.14, 8.56, 42.19], [-6.82, 8.17, 41.97], [-6.99, 8.13, 40.31], [-5.4, 10.38, 39.68], [-5.23, 10.42, 38.01], [-7.37, 9.94, 37.8], [-5.23, 8.57, 37.47], [-5.52, 10.36, 35.65], [-3.38, 8.98, 35.32], [-5.52, 8.51, 35.11], [-5.36, 8.56, 33.44], [-3.77, 10.81, 32.81], [-3.93, 10.8, 31.15], [-5.62, 10.39, 30.91], [-3.35, 9.04, 30.57], [-7.39, 9.96, 28.57], [-5.17, 8.54, 28.44], [-6.86, 8.19, 28.11], [-6.81, 8.14, 26.4], [-2.47, 3.59, 46.56], [-2.64, 3.55, 44.9], [-1.15, 7.65, 44.69], [1.16, 6.31, 44.34], [-3.0, 7.21, 42.52], [-0.69, 5.86, 42.19], [-2.37, 5.47, 41.97], [-2.54, 5.43, 40.31], [-0.95, 7.68, 39.68], [-0.78, 7.72, 38.01], [-2.92, 7.25, 37.8], [-0.78, 5.87, 37.47], [-1.07, 7.66, 35.65], [1.07, 6.28, 35.32], [-1.07, 5.82, 35.11], [-0.9, 5.87, 33.44], [-2.49, 3.62, 32.81], [-2.69, 3.55, 31.15], [-1.2, 7.66, 30.96], [1.13, 6.31, 30.6], [-3.04, 7.19, 28.88], [-0.71, 5.88, 28.39], [-2.41, 5.46, 28.37], [-2.75, 5.15, 26.75], [-3.11, 7.18, 46.56], [-3.28, 7.15, 44.9], [-4.97, 6.76, 44.69], [-2.66, 5.41, 44.34], [-3.63, 10.81, 42.52], [-4.51, 4.96, 42.19], [-3.01, 9.06, 41.97], [-3.17, 9.03, 40.31], [-4.76, 6.78, 39.68], [-4.6, 6.82, 38.01], [-6.74, 6.35, 37.8], [-4.6, 4.97, 37.47], [-4.89, 6.76, 35.65], [-2.74, 5.38, 35.32], [-4.89, 4.92, 35.11], [-4.72, 4.97, 33.44], [-3.13, 7.21, 32.81], [-3.33, 7.18, 31.15], [-5.02, 6.77, 30.94], [-2.7, 5.42, 30.62], [-3.65, 10.81, 28.67], [-4.59, 4.91, 28.54], [-3.08, 9.04, 28.28], [-3.15, 8.72, 26.59], [1.35, 4.49, 46.56], [1.17, 4.45, 44.9], [-0.52, 4.06, 44.69], [1.79, 2.71, 44.34], [-2.36, 3.61, 42.52], [-0.05, 2.27, 42.19], [-1.74, 1.87, 41.97], [-1.9, 1.83, 40.31], [-0.31, 4.08, 39.68], [-0.15, 4.13, 38.01], [-2.29, 3.65, 37.8], [-0.14, 2.27, 37.47], [-0.44, 4.06, 35.65], [1.71, 2.68, 35.32], [-0.43, 2.22, 35.11], [-0.27, 2.27, 33.44], [1.32, 4.52, 32.81], [1.17, 4.45, 31.15], [-0.52, 4.06, 30.95], [1.8, 2.73, 30.55], [-2.35, 3.64, 28.98], [-0.01, 2.34, 28.37], [-1.73, 1.95, 28.28], [-2.07, 2.25, 26.67]], "largest_force_eV_per_A": 0.136}, "run_times": ["structure search with the learned potential PET-MAD and D3 (240 atoms): 704 s on 16 vCPUs (AMD EPYC).", "r²SCAN+rVV10 potentials and edges of a bulk crystal in our DFT code, 2 runs (2 to 16 atoms): 6 s each on 16 vCPUs (AMD EPYC).", "HSE06 band edges of a bulk crystal in our DFT code, 2 runs (2 to 16 atoms): 4 to 13 s each on 16 vCPUs (AMD EPYC, Intel Xeon).", "r²SCAN+rVV10 relaxation of a slab in our DFT code, 3 runs (120 to 240 atoms): 96 to 2,361 s each on 16 vCPUs (AMD EPYC).", "r²SCAN+rVV10 single point of a slab in our DFT code, 3 runs (120 to 240 atoms): 53 to 299 s each on 16 vCPUs (AMD EPYC)."]}